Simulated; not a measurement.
{"property": "cleavage with guests", "host": "Cu", "host_structure": "fcc", "plane": "(1 1 1)", "guest": "Al on Cu sites", "coverage": "2.01 per nm², which is 1 in 9 of the plane's own cells", "series": ["The cleavage of fcc Cu on (1 1 1), with guests on Cu sites, 1 in 9 cells", "The cleavage of fcc Cu on (1 1 1), with Al on Cu sites"], "definition": "The guests lie in an ordered sheet at the cut. The work of separation is the energy to part the crystal at a cut, per unit area, and so is the sum of the two new faces' energies. The rigid one moves the two sides apart with no atom relaxed, and the traction is its slope with the opening. The relaxed work's change for each guest is the guest's energy on the new face less that in the crystal, which is the segregation energy in Rice and Wang's theory of embrittlement. A negative one weakens the crystal. The number of guests is fixed, as in a fast fracture, and every cell is neutral. The relaxed work takes them from their lowest form in the crystal to their lowest on a face, and the rigid one parts the crystal as it has relaxed around them. The rigid values are those of one cut. The cut one layer further along, or one that leaves the guests on the other half, can be weaker. Other defects of the same atoms in the crystal, such as an interstitial guest beside a vacancy, weren't searched, and may be lower. The z axis is the plane's normal, so a slab's upper face is (1 1 1).", "method": "r²SCAN in VASP 6.6.1 (a patched build), on 63 sites that are 14.4 Å thick, in a cell of 7.58 × 7.58 Å at 60°, with about 12.5 Å of vacuum once they're apart. The learned potential PET-MAD ranked the plane's cuts, of which r²SCAN's lowest was taken, and searched the clean faces for a reconstruction in this cell. It then relaxed the guest from the faces' outermost Cu sites, and from each sort of Cu site in the crystal, in 22 relaxations. r²SCAN relaxed the lowest forms, and every value and structure here is DFT's. In the crystal the plane's lattice and the cell's lean were held, and its height relaxed on the coarser mesh, so the traction at no opening isn't quite zero. The guest was given no moment of its own in its relaxations. Proposed forms in which a layer peels off, or a whole dense plane of a clean face slides onto other sites, were left out, since in a metastable crystal they begin another phase. The slab's middle, with 9 of its atoms, was held as in the crystal. The rest was relaxed on 16 k-points, and the energy is on 48 k-points, with Methfessel–Paxton smearing of 0.3 eV and, where its faces differ, a dipole correction. A relaxation had that only if the slab has a gap and its two vacuum levels differ by over 1 eV. The closed cell has the same points in the plane, and its cut was opened by lengthening its third vector, with fewer points along that as it opens, which can move the curve's tail by up to 3% of the work. All values are from plane waves to 600 eV and the PAW datasets Cu_GW and Al. Stresses were corrected for the basis's Pulay stress. The clean cells were run without spin. PBEsol, RPBE and r²SCAN+rVV10 repeated the key energies, and the traction at r²SCAN's peak, as single points on its structures, strained to their own lattices, but for r²SCAN+rVV10, which is on r²SCAN's. The other functionals had the starting moments of r²SCAN's magnetic states, and tried no others. Bader's charges are from critic2. Neighbours are listed out to 3.08 Å, or to 1.22 times the nearest one's distance if that is more, and gaps are those on the k-mesh. There is no spin–orbit coupling, zero-point motion or temperature.", "known_errors": "On the cases calculated so far, the main method missed its check against published measurements, most of them taken from abstracts or at second hand: against solutes' measured enthalpies of segregation to elements' surfaces, the sign was right in 63 of 69. The size was off by 85% (0.33 eV) at the median of 30, and typically 1.7 times the measured one, and the order was right in 87% of the pairs whose measurements differ by over 30%. In a few tests, a finer k-mesh, a thicker slab or single points in a second code, our DFT code, moved a guest's change in the relaxed work by about 0.01 eV, or under 1% of its cell's work. A harder search of 9 random cases moved none by over 0.01 eV. Those forms are included, but a face, or a guest on a site, may have a lower one too. The changes in the rigid work and the traction depend far more on the guest's form, and on how it lies to the cut: with N in AlN, two equally low forms give the first as 0.0 and −1.0 eV. ", "change_in_the_relaxed_work_eV_per_guest": {"r2SCAN": -0.19, "PBEsol": -0.2, "RPBE": -0.04, "r2SCAN+rVV10": -0.24}, "agreement_on_that_change": "The methods agree on the sign. They span 0.2 eV, or 119% of their mean size.", "change_in_the_relaxed_work_percent": {"r2SCAN": -2.0, "PBEsol": -2.0, "RPBE": -0.5, "r2SCAN+rVV10": -2.1}, "change_in_the_rigid_work_eV_per_guest": {"r2SCAN": -0.17, "PBEsol": -0.17, "RPBE": -0.03, "r2SCAN+rVV10": -0.21}, "change_in_the_peak_traction_percent": {"r2SCAN": -0.8, "PBEsol": -1.7, "RPBE": -0.6, "r2SCAN+rVV10": -0.7}, "agreement_on_the_traction's_change": "A method is within 1.5 percentage points of zero, so the sign is unsure. The methods span 1.1 percentage points, or 116% of their mean size.", "relaxed_work_of_separation_J_per_m2": {"with_guests": {"r2SCAN": 3.08, "PBEsol": 3.22, "RPBE": 2.21, "r2SCAN+rVV10": 3.65}, "clean": {"r2SCAN": 3.14, "PBEsol": 3.29, "RPBE": 2.23, "r2SCAN+rVV10": 3.73}}, "peak_traction_GPa": {"with_guests": {"r2SCAN": 22.0, "PBEsol": 23.3, "RPBE": 17.2, "r2SCAN+rVV10": 23.9}, "clean": {"r2SCAN": 22.2, "PBEsol": 23.7, "RPBE": 17.3, "r2SCAN+rVV10": 24.0}}, "cut": {"bonds_broken_in_the_cell": "27 Cu–Cu of 2.53 Å", "outermost_atoms": "9 Cu on both faces", "gap_between_its_atomic_planes_ang": 2.06}, "perfect_crystal_r2SCAN": {"space_group": "Fm-3m (225)", "conventional_cell_to_which_the_indices_refer": {"a_ang": 3.573}, "atoms": [{"element": "Cu", "neighbours_ang": "12 Cu at 2.527", "bader_charge_e": 0.0}]}, "guest_in_the_crystal_r2SCAN": {"distance_from_the_cut's_middle_ang": 1.04, "neighbours_ang": "6 Cu at 2.535, 6 Cu at 2.546", "bader_charge_e": 1.7, "expansion_along_the_normal_ang": 0.04, "starts_on_the_coarser_mesh": [{"start": "one of the search's", "ended": "as the one given"}], "structure": {"cell_ang": [[7.58, 0.0, 0.0], [3.79, 6.565, 0.0], [-1.263, 0.729, 14.477]], "atoms_ang": ["Cu 1.264 0.729 1.041", "Cu 2.526 1.457 3.111", "Cu 3.790 2.188 5.173", "Cu 5.054 2.917 7.233", "Cu 6.316 3.645 9.298", "Cu 7.575 4.373 11.361", "Cu 2.526 2.912 1.048", "Cu 3.790 3.647 3.110", "Cu 5.053 4.377 5.173", "Cu 6.317 5.105 7.236", "Cu 7.580 5.835 9.299", "Cu 8.844 6.571 11.361", "Cu 10.111 7.301 13.443", "Cu 3.795 5.109 1.048", "Cu 5.054 5.837 3.111", "Cu 6.316 6.565 5.176", "Cu 7.580 7.294 7.236", "Cu 8.845 8.025 9.298", "Cu 10.106 8.753 11.368", "Cu 11.366 9.475 13.443", "Cu 3.788 0.729 1.041", "Cu 5.052 1.459 3.107", "Cu 6.317 2.188 5.172", "Cu 7.580 2.917 7.235", "Cu 8.844 3.646 9.299", "Cu 10.113 4.373 11.361", "Cu 11.378 5.106 13.443", "Cu 5.055 2.917 1.038", "Cu 6.316 3.648 3.107", "Cu 7.580 4.377 5.173", "Cu 8.844 5.106 7.235", "Cu 10.108 5.835 9.299", "Cu 11.373 6.566 11.370", "Cu 12.634 7.294 13.448", "Cu 6.316 5.108 1.041", "Cu 7.577 5.837 3.111", "Cu 8.843 6.565 5.173", "Cu 10.107 7.294 7.235", "Cu 11.371 8.023 9.302", "Cu 12.634 8.750 11.370", "Cu 13.901 9.475 13.443", "Cu 6.316 0.732 1.039", "Cu 7.580 1.459 3.107", "Cu 8.843 2.188 5.174", "Cu 10.107 2.918 7.236", "Cu 11.373 3.645 9.298", "Cu 12.634 4.374 11.368", "Cu 13.889 5.106 13.443", "Cu 7.577 2.917 1.039", "Cu 8.842 3.647 3.110", "Cu 10.107 4.376 5.173", "Cu 11.370 5.106 7.236", "Cu 12.635 5.834 9.302", "Cu 13.895 6.566 11.371", "Cu 15.156 7.301 13.443", "Cu 8.837 5.109 1.048", "Cu 10.106 5.836 3.110", "Cu 11.370 6.565 5.174", "Cu 12.634 7.294 7.237", "Cu 13.898 8.023 9.302", "Cu 15.162 8.753 11.368", "Cu 16.424 9.482 13.438", "Al 8.844 5.106 13.443"]}}, "guest_on_a_face_r2SCAN": {"face": "upper", "height_over_the_host's_outermost_atom_ang": 0.09, "neighbours_ang": "6 Cu at 2.531, 3 Cu at 2.600", "bader_charge_e": 1.36, "work_function_eV": 4.86, "starts_on_the_coarser_mesh": [{"start": "one of the search's", "ended": "as the one given"}], "structure": {"cell_ang": [[7.58, 0.0, 0.0], [3.79, 6.565, 0.0], [0.0, 0.0, 24.9]], "atoms_ang": ["Cu 1.264 0.730 6.288", "Cu 2.527 1.459 8.330", "Cu 3.790 2.188 10.380", "Cu 5.054 2.918 12.439", "Cu 6.314 3.646 14.504", "Cu 7.582 4.378 16.545", "Cu 2.528 2.918 6.288", "Cu 3.790 3.647 8.331", "Cu 5.054 4.377 10.380", "Cu 6.317 5.106 12.439", "Cu 7.578 5.837 14.501", "Cu 8.844 6.563 16.545", "Cu 10.108 7.297 18.603", "Cu 3.791 5.106 6.288", "Cu 5.054 5.836 8.330", "Cu 6.317 6.565 10.381", "Cu 7.580 7.294 12.439", "Cu 8.844 8.027 14.504", "Cu 10.107 8.753 16.558", "Cu 11.369 9.480 18.603", "Cu 3.790 0.730 6.288", "Cu 5.054 1.459 8.331", "Cu 6.317 2.188 10.380", "Cu 7.580 2.918 12.439", "Cu 8.844 3.645 14.501", "Cu 10.105 4.378 16.545", "Cu 11.373 5.106 18.603", "Cu 5.054 2.918 6.288", "Cu 6.317 3.647 8.331", "Cu 7.580 4.377 10.383", "Cu 8.844 5.106 12.439", "Cu 10.109 5.837 14.501", "Cu 11.371 6.565 16.558", "Cu 12.634 7.294 18.596", "Cu 6.316 5.106 6.288", "Cu 7.580 5.836 8.330", "Cu 8.844 6.565 10.383", "Cu 10.107 7.294 12.439", "Cu 11.370 8.024 14.507", "Cu 12.634 8.753 16.558", "Cu 13.899 9.480 18.603", "Cu 6.317 0.730 6.288", "Cu 7.581 1.459 8.330", "Cu 8.844 2.189 10.381", "Cu 10.107 2.918 12.439", "Cu 11.373 3.646 14.504", "Cu 12.634 4.377 16.558", "Cu 13.894 5.106 18.603", "Cu 7.580 2.918 6.288", "Cu 8.844 3.647 8.330", "Cu 10.107 4.377 10.383", "Cu 11.370 5.106 12.439", "Cu 12.634 5.835 14.507", "Cu 13.897 6.565 16.558", "Cu 15.159 7.297 18.603", "Cu 8.844 5.106 6.285", "Cu 10.107 5.836 8.330", "Cu 11.370 6.565 10.381", "Cu 12.634 7.294 12.439", "Cu 13.898 8.024 14.507", "Cu 15.160 8.753 16.558", "Cu 16.424 9.483 18.594", "Al 8.844 5.106 18.698"]}}, "clean_slab_r2SCAN": {"work_function_eV": 4.85, "largest_move_from_the_crystal's_sites_ang": 0.03}, "rigid_opening_with_guests_r2SCAN": {"columns": ["opening_ang", "energy_J_per_m2", "traction_GPa"], "rows": ["0 | 0.0 | 0.29", "0.25 | 0.283 | 18.6", "0.45 | 0.701 | 22.0", "0.65 | 1.137 | 21.0", "0.9 | 1.619 | 17.5", "1.4 | 2.305 | 10.4", "2.2 | 2.836 | 3.85", "apart | 3.096 | –"]}, "rigid_opening_clean_r2SCAN": {"columns": ["opening_ang", "energy_J_per_m2", "traction_GPa"], "rows": ["0 | 0.0 | -0.07", "0.25 | 0.28 | 18.7", "0.45 | 0.7 | 22.2", "0.65 | 1.139 | 21.2", "0.9 | 1.626 | 17.6", "1.4 | 2.322 | 10.6", "2.2 | 2.87 | 4.23", "apart | 3.15 | –"]}, "run_times": ["r²SCAN relaxation of the crystal, in VASP (1 atoms): 227 s on 16 vCPUs (AMD EPYC).", "a search of cuts and their faces on the learned potential PET-MAD (7 atoms): 66 s on 16 vCPUs (Intel Xeon).", "r²SCAN relaxation of a slab, in VASP (7 atoms): 104 s on 16 vCPUs (AMD EPYC).", "r²SCAN relaxation of a slab, from a shake, in VASP (7 atoms): 236 s on 16 vCPUs (AMD EPYC).", "a search of faces in a wider cell on the learned potential PET-MAD (63 atoms): 386 s on 16 vCPUs (AMD EPYC).", "r²SCAN relaxation of a slab, in VASP, 2 runs (63 atoms): 835 to 1,385 s each on 32 vCPUs (AMD EPYC).", "r²SCAN relaxation of a slab, from a shake, in VASP (63 atoms): 4,725 s on 32 vCPUs (AMD EPYC).", "a search of a guest's sites on the learned potential PET-MAD (63 atoms): 224 s on 16 vCPUs (AMD EPYC).", "r²SCAN single point of the closed cell, in VASP, 3 runs (63 atoms): 1,991 to 9,877 s each on 32 vCPUs (AMD EPYC, Intel Xeon).", "r²SCAN single point of a slab, in VASP, 4 runs (63 atoms): 1,673 to 3,889 s each on 32 vCPUs (AMD EPYC).", "r²SCAN single point of a partly opened cut, in VASP, 12 runs (63 atoms): 2,586 to 4,388 s each on 32 vCPUs (AMD EPYC, Intel Xeon).", "PBEsol relaxation of the crystal, in VASP (1 atoms): 38 s on 16 vCPUs (AMD EPYC).", "PBEsol single point of the closed cell, in VASP, 2 runs (63 atoms): 3,018 to 4,332 s each on 32 vCPUs (AMD EPYC).", "PBEsol single point of a slab, in VASP, 4 runs (63 atoms): 1,354 to 3,883 s each on 32 vCPUs (AMD EPYC, Intel Xeon).", "PBEsol single point of a partly opened cut, in VASP, 2 runs (63 atoms): 3,131 to 3,822 s each on 32 vCPUs (AMD EPYC).", "RPBE relaxation of the crystal, in VASP (1 atoms): 43 s on 16 vCPUs (AMD EPYC).", "RPBE single point of the closed cell, in VASP, 2 runs (63 atoms): 4,192 to 4,303 s each on 32 vCPUs (AMD EPYC).", "RPBE single point of a slab, in VASP, 4 runs (63 atoms): 1,320 to 3,340 s each on 32 vCPUs (AMD EPYC, Intel Xeon).", "RPBE single point of a partly opened cut, in VASP, 2 runs (63 atoms): 3,234 to 3,624 s each on 32 vCPUs (AMD EPYC, Intel Xeon).", "r²SCAN+rVV10 single point of the closed cell, in VASP, 2 runs (63 atoms): 3,053 to 5,054 s each on 32 vCPUs (AMD EPYC).", "r²SCAN+rVV10 single point of a slab, in VASP, 4 runs (63 atoms): 1,326 to 6,268 s each on 32 vCPUs (AMD EPYC, Intel Xeon).", "r²SCAN+rVV10 single point of a partly opened cut, in VASP, 2 runs (63 atoms): 2,593 to 4,281 s each on 32 vCPUs (AMD EPYC, Intel Xeon).", "r²SCAN relaxation of the crystal with its guest, in VASP (63 atoms): 1,672 s on 32 vCPUs (AMD EPYC)."]}